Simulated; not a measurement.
{"material": "I4/mmm SrO₂(001) on P6₃/mmc MoTe₂(0001)", "family": "junctions of semiconductors and insulators", "design": {"substrate": "MoTe2", "film": "SrO2", "fit": 1}, "method": "One abrupt interface between two stoichiometric slabs in vacuum, at 0 K, with the film strained to the substrate. Indices are on the axes of each space group's standard setting. Each crystal was relaxed beforehand in r²SCAN+rVV10 in VASP. The learned potential PET-MAD ranked its faces and endings, and with D3 chose the arrangement, and but for magnetic metals and some other magnets set the film's thinning and inner displacements and each slab's far face, which DFT holds as they are. r²SCAN+rVV10 in our DFT code (PAW, 480 eV, dipole correction) relaxed up to 6 Å on each side of the interface, and the same atoms of each slab alone, for up to three pairs of endings. The values are those of the pair with the highest work of separation less the cost of its two cuts, which is the potential's less what the bare slabs gain in DFT. Band edges are those of the unstrained bulk crystals in HSE06, plus any spin–orbit shift from r²SCAN in VASP, lined up by the atoms' potentials in each slab's middle, and followed to the interface along any field there.", "check_against_measurements": {"summary": "The valence offsets were compared with published measurements on 103 pairs, whatever face was measured, and the conduction offsets on 40, many of them derived from measured gaps. They were 0.91 and 0.93 eV off (root mean square). Half of the valence offsets were within 0.38 eV, but 19 missed by over 1 eV, and the worst by 3.9 eV. Sorted afterwards, those with a face that is said to be made neutral by a partly filled plane, or with a warning of a field, did no better than predicting no change, and those with a gap of over 6 eV were about 1.2 eV off. The work and the dipole are unchecked. About a fifth of the library was added after this comparison: most of its magnets, ordered alloys and semimetals, every crystal of over 24 atoms, and those with Pr, Nd or a noble gas.", "properties": {"valence offset": {"bar": "missed, with a mean error in a change of 0.92 eV, against a bar of 0.35 and 1.76 for predicting no change", "least_change_taken_as_resolved": "0.95 eV"}, "conduction offset": {"bar": "missed, with a mean error in a change of 0.70 eV, against a bar of 0.35 and 1.42 for predicting no change", "least_change_taken_as_resolved": "0.95 eV"}}}, "known_limit": "Our DFT code often warns that a k-mesh, which is shifted off Γ, lacks the crystal's symmetry. For 107 bulk crystals with that warning, the HSE06 gaps were within 0.1 eV of VASP's. Its effect on the slabs is untested.", "warnings": ["Nothing tests how far the two crystals would react in time, or whether this interface could be grown. Other faces, endings or oxygen contents can give very different values."], "substrate": {"formula": "MoTe2", "space_group": "P6_3/mmc", "lattice_lengths_A": [3.546, 3.546, 14.239], "face": "(0001)", "cells_in_the_ending": 1, "outer_planes_before_relaxing": "Te, Mo at 1.8 Å", "on_the_relaxed_bare_face": "each element's outermost atom lies at a depth of 0.0 Å for Te and 1.8 Å for Mo", "hse06_gap_eV": 1.21, "r2scan_rvv10_gap_without_spin_orbit_coupling_eV": 0.9, "spin_orbit_coupling_included": true, "bare_ionisation_energy_eV": 5.14, "bare_electron_affinity_eV": 3.93}, "film": {"formula": "SrO2", "space_group": "I4/mmm", "lattice_lengths_A": [3.532, 3.532, 6.64], "face": "(001)", "cells_in_the_ending": 1, "outer_planes_before_relaxing": "O, Sr at 0.7 Å, O at 1.5 Å", "on_the_relaxed_bare_face": "each element's outermost atom lies at a depth of 0.0 Å for O and 0.8 Å for Sr", "note": "The lattice lengths are the unstrained crystal's, and the bare levels the strained film's.", "hse06_gap_eV": 4.7, "r2scan_rvv10_gap_without_spin_orbit_coupling_eV": 3.46, "spin_orbit_coupling_included": true, "bare_ionisation_energy_eV": 6.04, "bare_electron_affinity_eV": 1.33}, "fit": "5 cells of SrO₂(001) on 6 of MoTe₂(0001), with [100] along [11-20], in 65.3 Å² and 162 atoms; the film is strained by +4.3% and +0.4% in the plane and −1.0% along its normal", "values": {"valence_offset_eV": -1.11, "conduction_offset_eV": 2.38, "work_of_separation_J_per_m2": 0.37, "shortest_distance_across_A": 3.04, "interface_dipole_eV": -0.22, "alignment": "straddling (type I), with the lower conduction edge in MoTe₂ and the higher valence edge in MoTe₂"}, "standard_errors": {}, "definitions": {"valence_offset_eV": "The film's valence edge less the substrate's.", "conduction_offset_eV": "The film's conduction edge less the substrate's.", "work_of_separation_J_per_m2": "The energy to part the interface into two relaxed slabs, with the film still strained.", "shortest_distance_across_A": "The shortest distance between an atom of the substrate and one of the film.", "interface_dipole_eV": "How far joining raises the film's levels against the substrate's, from where a common vacuum level puts them."}, "search": ["the learned potential PET-MAD, with D3's dispersion, relaxed 32 placings, and has a work of separation of 0.38 J/m² for this one", "MoTe₂ ends, before relaxing and in one cell of its face, in Te, Mo at 1.8 Å", "SrO₂ ends, before relaxing and in one cell of its face, in O, Sr at 0.7 Å, O at 1.5 Å"], "other_endings": [], "bonding": "shortest distance across 3.04 Å (O–Te, the film's atom first); contacts within 1.17 times their covalent radii and 0.7 Å of both atoms' shortest: Sr–Te 3.1 per nm² at 3.73–3.86 Å", "structure": {"cell_A": [[3.546, 0.0, 0.0], [0.0, 18.425, 0.0], [0.0, 0.0, 60.48]], "symbols": "Te Mo Te Te Mo Te Te Mo Te Te Mo Te Te Mo Te Te Mo Te Te Mo Te Te Mo Te Te Mo Te Te Mo Te Te Mo Te Te Mo Te Te Mo Te Te Mo Te Te Mo Te Te Mo Te Te Mo Te Te Mo Te Te Mo Te Te Mo Te Te Mo Te Te Mo Te Te Mo Te Te Mo Te O Sr O O Sr O O Sr O O Sr O O Sr O O Sr O O Sr O O Sr O O Sr O O Sr O O Sr O O Sr O O Sr O O Sr O O Sr O O Sr O O Sr O O Sr O O Sr O O Sr O O Sr O O Sr O O Sr O O Sr O O Sr O O Sr O O Sr O O Sr O O Sr O O Sr O", "substrate_atoms": 72, "positions_from_the_learned_potential_A": [[1.77, 1.02, 7.35], [3.54, 2.05, 9.14], [1.77, 1.02, 10.94], [0.0, 2.05, 14.42], [1.77, 1.02, 16.21], [0.0, 2.05, 18.01], [1.77, 1.02, 21.53], [0.0, 2.05, 23.33], [1.77, 1.02, 25.13], [0.02, 2.01, 28.62], [1.8, 1.02, 30.43], [0.02, 2.07, 32.21], [3.54, 4.09, 7.35], [1.77, 5.12, 9.14], [3.54, 4.09, 10.94], [1.77, 5.12, 14.42], [3.55, 4.09, 16.21], [1.77, 5.12, 18.01], [3.55, 4.09, 21.53], [1.77, 5.12, 23.33], [3.55, 4.09, 25.13], [1.8, 5.1, 28.57], [0.03, 4.09, 30.37], [1.81, 5.12, 32.15], [1.77, 7.17, 7.35], [3.54, 8.19, 9.14], [1.77, 7.16, 10.94], [3.55, 8.19, 14.42], [1.77, 7.17, 16.21], [3.55, 8.19, 18.01], [1.77, 7.17, 21.53], [3.55, 8.19, 23.33], [1.77, 7.17, 25.13], [0.03, 8.2, 28.57], [1.8, 7.16, 30.36], [0.03, 8.16, 32.16], [3.54, 10.24, 7.35], [1.77, 11.26, 9.14], [3.54, 10.24, 10.94], [1.77, 11.26, 14.42], [3.55, 10.24, 16.21], [1.77, 11.26, 18.01], [3.55, 10.24, 21.53], [1.77, 11.26, 23.33], [3.55, 10.24, 25.13], [1.8, 11.27, 28.62], [0.03, 10.22, 30.39], [1.8, 11.22, 32.2], [1.77, 13.31, 7.35], [3.54, 14.33, 9.14], [1.77, 13.31, 10.94], [3.55, 14.33, 14.42], [1.77, 13.31, 16.21], [3.55, 14.33, 18.01], [1.77, 13.31, 21.53], [3.55, 14.33, 23.33], [1.77, 13.31, 25.13], [0.02, 14.33, 28.66], [1.79, 13.3, 30.44], [0.02, 14.31, 32.25], [3.54, 16.38, 7.35], [1.77, 17.4, 9.14], [3.54, 16.38, 10.94], [1.77, 17.4, 14.42], [3.55, 16.38, 16.21], [1.77, 17.4, 18.01], [3.55, 16.38, 21.53], [1.77, 17.4, 23.33], [3.55, 16.38, 25.13], [1.8, 17.38, 28.66], [0.03, 16.37, 30.46], [1.8, 17.42, 32.24], [3.28, 17.67, 53.13], [1.51, 1.09, 52.33], [3.29, 17.68, 51.62], [1.5, 1.1, 49.82], [3.28, 2.94, 49.07], [1.52, 1.1, 48.33], [3.3, 2.94, 46.54], [1.52, 1.1, 45.79], [3.3, 2.94, 45.04], [1.52, 1.1, 43.25], [3.3, 2.94, 42.5], [1.52, 1.1, 41.76], [3.3, 2.94, 39.96], [1.49, 1.11, 39.22], [3.22, 2.98, 38.48], [1.48, 1.11, 36.69], [3.26, 2.95, 35.96], [1.5, 1.11, 35.19], [3.28, 13.99, 53.13], [1.51, 15.83, 52.33], [3.29, 13.99, 51.62], [1.5, 15.84, 49.82], [3.28, 17.68, 49.07], [1.52, 15.84, 48.33], [3.3, 17.68, 46.54], [1.52, 15.84, 45.79], [3.3, 17.68, 45.04], [1.52, 15.84, 43.25], [3.3, 17.68, 42.5], [1.52, 15.84, 41.76], [3.3, 17.68, 39.96], [1.49, 15.85, 39.22], [3.23, 17.72, 38.48], [1.52, 15.85, 36.68], [3.26, 17.69, 35.97], [1.46, 15.87, 35.18], [3.28, 10.3, 53.13], [1.51, 12.14, 52.33], [3.29, 10.31, 51.62], [1.5, 12.16, 49.82], [3.28, 14.0, 49.07], [1.52, 12.16, 48.33], [3.3, 14.0, 46.54], [1.52, 12.16, 45.79], [3.3, 14.0, 45.04], [1.52, 12.16, 43.25], [3.3, 14.0, 42.5], [1.52, 12.16, 41.76], [3.3, 14.0, 39.96], [1.5, 12.17, 39.22], [3.23, 14.04, 38.48], [1.45, 12.21, 36.69], [3.26, 14.02, 35.96], [1.53, 12.14, 35.19], [3.28, 6.62, 53.13], [1.51, 8.46, 52.33], [3.29, 6.62, 51.62], [1.5, 8.47, 49.82], [3.28, 10.31, 49.07], [1.52, 8.47, 48.33], [3.3, 10.31, 46.54], [1.52, 8.47, 45.79], [3.3, 10.31, 45.04], [1.52, 8.47, 43.25], [3.3, 10.31, 42.5], [1.52, 8.47, 41.76], [3.3, 10.31, 39.96], [1.48, 8.49, 39.22], [3.23, 10.35, 38.48], [1.55, 8.51, 36.67], [3.27, 10.33, 35.96], [1.42, 8.46, 35.18], [3.28, 2.93, 53.13], [1.51, 4.77, 52.33], [3.29, 2.94, 51.62], [1.5, 4.79, 49.82], [3.28, 6.63, 49.07], [1.52, 4.79, 48.33], [3.3, 6.63, 46.54], [1.52, 4.79, 45.79], [3.3, 6.63, 45.04], [1.52, 4.79, 43.25], [3.3, 6.63, 42.5], [1.52, 4.79, 41.76], [3.3, 6.63, 39.96], [1.49, 4.8, 39.22], [3.22, 6.67, 38.48], [1.46, 4.79, 36.69], [3.25, 6.63, 35.96], [1.5, 4.8, 35.18]], "relaxed_positions_A": [[1.77, 1.02, 7.35], [3.54, 2.05, 9.14], [1.77, 1.02, 10.94], [0.0, 2.05, 14.42], [1.77, 1.02, 16.21], [0.0, 2.05, 18.01], [1.77, 1.02, 21.53], [0.0, 2.05, 23.33], [1.77, 1.02, 25.13], [0.02, 2.02, 28.63], [1.79, 1.03, 30.45], [0.02, 2.08, 32.22], [3.54, 4.09, 7.35], [1.77, 5.12, 9.14], [3.54, 4.09, 10.94], [1.77, 5.12, 14.42], [3.55, 4.09, 16.21], [1.77, 5.12, 18.01], [3.55, 4.09, 21.53], [1.77, 5.12, 23.33], [3.55, 4.09, 25.13], [1.8, 5.11, 28.58], [0.03, 4.09, 30.38], [1.8, 5.13, 32.17], [1.77, 7.17, 7.35], [3.54, 8.19, 9.14], [1.77, 7.16, 10.94], [3.55, 8.19, 14.42], [1.77, 7.17, 16.21], [3.55, 8.19, 18.01], [1.77, 7.17, 21.53], [3.55, 8.19, 23.33], [1.77, 7.17, 25.13], [0.02, 8.2, 28.59], [1.8, 7.16, 30.37], [0.02, 8.16, 32.18], [3.54, 10.24, 7.35], [1.77, 11.26, 9.14], [3.54, 10.24, 10.94], [1.77, 11.26, 14.42], [3.55, 10.24, 16.21], [1.77, 11.26, 18.01], [3.55, 10.24, 21.53], [1.77, 11.26, 23.33], [3.55, 10.24, 25.13], [1.8, 11.27, 28.63], [0.03, 10.22, 30.41], [1.8, 11.22, 32.21], [1.77, 13.31, 7.35], [3.54, 14.33, 9.14], [1.77, 13.31, 10.94], [3.55, 14.33, 14.42], [1.77, 13.31, 16.21], [3.55, 14.33, 18.01], [1.77, 13.31, 21.53], [3.55, 14.33, 23.33], [1.77, 13.31, 25.13], [0.02, 14.33, 28.67], [1.79, 13.3, 30.46], [0.02, 14.31, 32.26], [3.54, 16.38, 7.35], [1.77, 17.4, 9.14], [3.54, 16.38, 10.94], [1.77, 17.4, 14.42], [3.55, 16.38, 16.21], [1.77, 17.4, 18.01], [3.55, 16.38, 21.53], [1.77, 17.4, 23.33], [3.55, 16.38, 25.13], [1.8, 17.38, 28.67], [0.03, 16.37, 30.48], [1.8, 17.42, 32.26], [3.28, 17.67, 53.1], [1.52, 1.09, 52.31], [3.3, 17.67, 51.6], [1.51, 1.1, 49.8], [3.29, 2.94, 49.05], [1.53, 1.1, 48.31], [3.3, 2.94, 46.52], [1.53, 1.1, 45.77], [3.3, 2.94, 45.02], [1.53, 1.1, 43.23], [3.3, 2.94, 42.48], [1.53, 1.1, 41.73], [3.3, 2.94, 39.94], [1.49, 1.11, 39.2], [3.21, 2.97, 38.46], [1.5, 1.1, 36.67], [3.26, 2.94, 35.97], [1.47, 1.12, 35.18], [3.28, 13.98, 53.1], [1.52, 15.82, 52.31], [3.3, 13.99, 51.6], [1.51, 15.84, 49.8], [3.29, 17.68, 49.05], [1.53, 15.84, 48.31], [3.3, 17.68, 46.52], [1.53, 15.84, 45.77], [3.3, 17.68, 45.02], [1.53, 15.84, 43.23], [3.3, 17.68, 42.48], [1.53, 15.84, 41.73], [3.3, 17.68, 39.94], [1.49, 15.85, 39.2], [3.22, 17.72, 38.46], [1.5, 15.85, 36.67], [3.26, 17.69, 35.97], [1.47, 15.87, 35.17], [3.28, 10.3, 53.1], [1.52, 12.14, 52.31], [3.3, 10.3, 51.6], [1.51, 12.15, 49.8], [3.29, 13.99, 49.05], [1.53, 12.15, 48.31], [3.3, 13.99, 46.52], [1.53, 12.15, 45.77], [3.3, 13.99, 45.02], [1.53, 12.15, 43.23], [3.3, 13.99, 42.48], [1.53, 12.15, 41.73], [3.3, 13.99, 39.94], [1.5, 12.17, 39.2], [3.22, 14.04, 38.46], [1.44, 12.23, 36.68], [3.26, 14.02, 35.96], [1.54, 12.12, 35.19], [3.28, 6.61, 53.1], [1.52, 8.46, 52.31], [3.3, 6.62, 51.6], [1.51, 8.47, 49.8], [3.29, 10.31, 49.05], [1.53, 8.47, 48.31], [3.3, 10.31, 46.52], [1.53, 8.47, 45.77], [3.3, 10.31, 45.02], [1.53, 8.47, 43.23], [3.3, 10.31, 42.48], [1.53, 8.47, 41.73], [3.3, 10.31, 39.94], [1.48, 8.48, 39.2], [3.22, 10.35, 38.46], [1.58, 8.5, 36.67], [3.28, 10.33, 35.97], [1.39, 8.47, 35.18], [3.28, 2.93, 53.1], [1.52, 4.77, 52.31], [3.3, 2.94, 51.6], [1.51, 4.78, 49.8], [3.29, 6.62, 49.05], [1.53, 4.78, 48.31], [3.3, 6.62, 46.52], [1.53, 4.78, 45.77], [3.3, 6.62, 45.02], [1.53, 4.78, 43.23], [3.3, 6.62, 42.48], [1.53, 4.78, 41.73], [3.3, 6.62, 39.94], [1.49, 4.8, 39.2], [3.22, 6.67, 38.46], [1.42, 4.77, 36.68], [3.26, 6.64, 35.97], [1.54, 4.82, 35.18]], "largest_force_eV_per_A": 0.02}, "run_times": ["structure search with the learned potential PET-MAD and D3 (162 atoms): 220 s on 16 vCPUs (AMD EPYC).", "r²SCAN+rVV10 potentials and edges of a bulk crystal in our DFT code, 2 runs (3 to 6 atoms): 4 to 7 s each on 16 vCPUs (AMD EPYC, Intel Xeon).", "HSE06 band edges of a bulk crystal in our DFT code, 2 runs (3 to 6 atoms): 8 to 31 s each on 16 vCPUs (Intel Xeon).", "r²SCAN+rVV10 relaxation of a slab in our DFT code, 3 runs (72 to 162 atoms): 86 to 782 s each on 16 vCPUs (AMD EPYC, Intel Xeon).", "r²SCAN+rVV10 single point of a slab in our DFT code, 3 runs (72 to 162 atoms): 91 to 359 s each on 16 vCPUs (AMD EPYC, Intel Xeon)."]}